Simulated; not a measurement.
{"film": "amorphous In–Ga oxide (In:Ga = 1:1)", "defect": "an added N₂ molecule", "method": "Plane-wave PAW DFT in our DFT code, at the one k-point (¼, ¼, ¼) and at the film's own fixed lattice. r²SCAN found the structures, with the middle of a smooth cutoff at 330 eV in the searches and then at 540 eV. HSE06, DD-PBE0 and HISS are single points at those structures, at 510 eV. DD-PBE0 has 1/ε∞ = 0.275 of exact exchange, by the film's calculated ε∞, and HISS is a double range-separated hybrid. An even number of electrons was relaxed without spin, and then tested for a lower magnetic state in r²SCAN, but not in the hybrids. \"HSE06, relaxed\" is no single point, but has each structure converged again in HSE06. At each charge DFT relaxed starting structures about the site. Where a first round of those gave a form of the wanted sort, with an even number of electrons, a learned potential proposed more. The lowest form of that sort was taken, which needn't be the lowest in the cell. Where hops were searched, it then settled, step by step, into any lower minimum that it reaches with its charge kept, either over less than 0.2 eV or, if that minimum is no hop away, by a way no higher than its lowest hop. The film wasn't annealed about it. Only whole, neutral N₂ was searched. The first starts lay within about 3.5 Å of the chosen O, and were followed wherever they relaxed to. No dispersion correction was added, which would lower a molecule's energy in the film. Its turning and rattling are treated as harmonic vibrations, which is crude in a wide void. A formation energy counts from the free molecule at rest. A site that has no such form, as one that traps nothing, has no value. Two sites that lead to one form count once. Each quantity is over the sites that have it in all the methods shown, if there are at least four, and a method that lacks over a fifth of its sites isn't shown. Any groups are by the metals about the defect's anion, or for a level or a filling about the O that was taken out.", "film's_making": "The film is modelled by 8 cubic, periodic and stoichiometric cells of 180 atoms, with no surface and no hydrogen of their own. A learned potential cooled each from a melt, at 10 K/ps from 1,900 to 700 K, at no pressure. r²SCAN relaxed the cells to zero pressure, though a cube keeps a shear stress of about 1 GPa, and aged them: it put a vacancy (neutral, and +2) or a proton at each O, or a hydride beside each metal atom, relaxed, undid that and relaxed again, and kept any form that was over 0.04 eV lower with no O–O or metal–metal bond. A wider search can still find lower ones. A sputtered or ALD film isn't made so, and its structure may differ.", "known_errors": {"levels": "At 30 sites of ten such defects in three compositions, r²SCAN's search was repeated with up to twice the starts and other random shakes. Of their 55 forms, 51 kept their energy within 0.05 eV. The other four differed by 0.3 to 0.5 eV (20 to 35% of r²SCAN's mean gap), two each way, so a search can miss a lower form. In cells four times as large, relaxed again in r²SCAN at the lower cutoff and with no new search, 55 formation energies moved by 0.13 eV, and 39 levels by 0.12 (root mean squares; both about 9% of that gap). Those of charged added O, of two holes and of two trapped electrons moved by up to 0.5. At the same structures, 16 r²SCAN levels differed in VASP by 0.04 eV, and 47 formation energies by 0.08 (root mean squares; 3 and 6% of that gap)."}, "lab_check": {"levels": "No energy or level of this defect in an amorphous film was compared with a measurement, so those and their trends with composition are unchecked."}, "density_g/cm³": 6.02, "sites": "8 in 8 cells, each an O that was chosen beside its cell's widest void", "of_which_had_their_hops_searched,_and_so_could_settle_lower": 8, "mean_gap_eV": {"r²SCAN": 1.61, "HSE06": 2.66, "DD-PBE0": 3.6, "HISS": 3.63, "HSE06, relaxed": 2.71}, "the formation energy at charge 0, in eV": {"sites": 8, "mean": {"r²SCAN": 1.1, "HSE06": 1.48, "DD-PBE0": 1.44, "HISS": 1.34, "HSE06, relaxed": 1.47}, "standard_deviation": {"r²SCAN": 0.49, "HSE06": 0.52, "DD-PBE0": 0.52, "HISS": 0.54, "HSE06, relaxed": 0.51}, "least": {"r²SCAN": 0.49, "HSE06": 0.86, "DD-PBE0": 0.83, "HISS": 0.73, "HSE06, relaxed": 0.85}, "most": {"r²SCAN": 1.85, "HSE06": 2.31, "DD-PBE0": 2.29, "HISS": 2.28, "HSE06, relaxed": 2.3}}}